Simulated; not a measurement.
{"reaction": "CuCl + N2O → CuOCl + N2", "what": "Oxidation in the gas: N2O gives its O to the metal.", "about": "One reaction of two uncharged molecules in the gas. The first is a precursor for atomic layer or chemical vapour deposition, a fragment of one or the product of its earlier exchanges, and the other a co-reactant, etchant, by-product or radical that it may meet. Such reactions run where doses overlap, and are only analogues of those on a surface. The reaction was listed by rule, so the same pair may react faster in another way, and its molecules may never have been made. Each is taken as a monomer, though some, such as BH3 and many of Al's, dimerise. Formulas show which atoms are joined, and no multiple bonds.", "method": {"program": "PySCF 2.15.1, in Gaussian basis sets with density fitting. Elements beyond Kr have scalar-relativistic core potentials, and lighter ones no relativity.", "search": "The learned potential OrbMol-v2 searched each molecule's shapes, conformers and spins. It sought the path from random guesses with the bonds half made, and by drawing the free molecules together, and followed each saddle down on both sides. Isomers of one complex are taken to interconvert freely.", "structures": "The lowest few forms of each molecule and the lowest path's saddles were relaxed in ωB97X-D3(BJ), in def2-TZVP with def2-SVP on C and H. So were that path's intermediates, and the reactants' complex and the deepest one where the potential binds them by over 34 kJ/mol, in one whole spin. That functional also gave the harmonic vibrations (by finite differences), the dipoles, the Mayer bond orders and the Hirshfeld charges, whose free atoms are spherical, spin-restricted Hartree–Fock ones.", "energies": "Single points on those structures in def2-TZVPD, with no counterpoise correction. ωB97M-V is the main method, and each molecule has the spin that is lowest in it. Open shells are unrestricted, and so is a singlet saddle, pair's complex or molecule with a partly filled d shell, where ωB97X-D3(BJ) finds that lower. Those states were tested for stability only in that functional, from which the others start. The d⁰ molecules of Cr, Ru and Os were tested too, unless a doubt says otherwise, but are taken as open shells only where all four functionals prefer that by 8 kJ/mol or more, since exact exchange favours it. Other singlet molecules are restricted and untested. r²SCAN has no exact exchange, and usually puts barriers too low. Spin–orbit coupling is left out, but for the levels of free O, OH and halogen atoms, which are from separate first-order PBE0 runs in our DFT code.", "CCSD(T)": "On restricted Hartree–Fock orbitals with a frozen core, in def2-TZVPP, plus MP2's change on going to def2-QZVPP. It isn't extrapolated to a complete basis. Transition metals' outer s and p shells, and the d shells of Ga to Br and In to I, are correlated in these valence bases with no counterpoise correction, which overbinds their saddles and complexes (by up to 26 kJ/mol, or 39%, in a few tests in MP2).", "thermal_terms": "Ideal gases at 1 bar, of rigid rotors with unscaled harmonic vibrations, each in one conformer. The entropy of modes under about 100 cm⁻¹ is damped by Grimme's formula. All the methods share these terms.", "rates": "Transition-state theory from the free reactants over each saddle, with Eckart's tunnelling. That is in series with their meeting, as hard spheres 5 Å across, and with the products' parting, by detailed balance with such a meeting (or for a single product, with its falling apart at kT/h). They're forward rates, in the limit of high pressure, with any complex in a steady state. An error of 10 kJ/mol changes one eightfold at 300 °C. The shared entropies' error can be tenfold too, and isn't in the spread."}, "known_errors": ["Against measurements on small molecules, ωB97M-V missed three of our five marks. Its reaction enthalpies are off by 7 kJ/mol on average (8%) in 27 cases with no transition metal, which passed, and by 20 (24%) in 14 with one, which missed. Its 16 rates of abstraction are off threefold on average, which passed. Its 12 other rates are off twentyfold, and their changes between like cases by 106%, which missed. The worst are its only two of transition metals: Ti(NMe2)4 with NH3 is ten million times too slow, for no known reason, and Fe(CO)4 with H2, which changes spin, 20,000 times too fast. Its 20 activation energies are off by 7 kJ/mol (42%), which missed. In that order CCSD(T), which lacks that Ti case, is off by 6%, 16%, elevenfold, eightfold and 21%. Four more cases have no calculated rate. Nearly all the rates are of silanes and germanes, and none is of Mo, W, Ru, Rh or Ir, nor of an exchange between centres, a silylation, an addition to an oxo or a transfer of O.", "In 47 random cases with a rate, most of them small, a separate search from other random starts gave one over ten times higher in 1 (2%), by 300,000 times, and over ten times lower in 2.", "DFT refines only the potential's lowest saddle for a stage, unless that fails. "], "molecules": {"CuCl": {"spin": "singlet", "charges_e": ["Cu +0.42"], "dipole_D": 5.57, "symmetry_number": 1}, "N2O": {"spin": "singlet", "reacting_bonds": ["N–O 1.18 Å, order 1.74"], "charges_e": ["N +0.22"], "dipole_D": 0.16, "symmetry_number": 1}, "CuOCl": {"spin": "triplet", "other_spins_over_it_kJ_mol": {"singlet, as one determinant that mixes spins (⟨S²⟩ is 1.01 in ωB97M-V), so the pure spin's gap can be twice this": {"ωB97M-V": 40.3, "PW6B95-D3(BJ)": 39.4, "PBE0-D3(BJ)": 36.9, "r²SCAN-D4": 37.9}}, "reacting_bonds": ["Cu–O 1.70 Å, order 1.28"], "charges_e": ["Cu +0.53"], "dipole_D": 2.12, "symmetry_number": 1}, "N2": {"spin": "singlet", "dipole_D": 0.0, "symmetry_number": 2}}, "reaction_enthalpy_at_298_K_kJ_mol": {"ωB97M-V": -24.7, "PW6B95-D3(BJ)": -16.0, "PBE0-D3(BJ)": -8.6, "r²SCAN-D4": -68.4, "CCSD(T)": -45.3, "range": "59.8 kJ/mol, 183% of their mean size", "signs": "agree"}, "of_which_zero_point_kJ_mol": -9.4, "reaction_entropy_at_298_K_J_mol_K": 14.1, "ωB97M-V_reaction_free_energy_at_1_bar_kJ_mol": {"100 °C": -29.8, "200 °C": -31.2, "300 °C": -32.7, "400 °C": -34.2}, "paths": [{"whole_spin": "singlet", "tries": 560, "path": "The lowest found. A lower one may exist.", "stages": [{"saddle_between": "the reactants' complex and the products' complex, by descents in DFT", "imaginary_mode_cm-1": "707i", "enthalpy_over_the_free_reactants_at_298_K_kJ_mol": {"ωB97M-V": 91.7, "PW6B95-D3(BJ)": 95.5, "PBE0-D3(BJ)": 95.5, "r²SCAN-D4": 39.3, "range": "56.2 kJ/mol, 70% of their mean size", "signs": "agree"}, "of_which_zero_point_kJ_mol": -6.7, "entropy_at_298_K_J_mol_K": -120.2, "parting": ["N–O 1.64 Å, order 0.45"], "forming": ["Cu–O 1.81 Å, order 0.88"], "other_bonds_between_the_two": ["Cu–N 2.04 Å, order 0.39"], "charge_on_the_first_reactants_atoms_e": 0.18, "spin_on_them": 0.56, "structure_Å": "Cu 0.00 0.00 0.00; Cl -2.05 -0.32 -0.25; N 1.35 2.05 1.91; N 1.06 1.28 1.18; O 1.79 0.21 0.16"}], "lowest_complexes_found": [{"what": "the reactants' complex", "enthalpy_over_the_free_reactants_at_298_K_kJ_mol": {"ωB97M-V": -85.0, "PW6B95-D3(BJ)": -91.0, "PBE0-D3(BJ)": -99.5, "r²SCAN-D4": -129.0, "range": "44.0 kJ/mol, 44% of their mean size", "signs": "agree"}, "entropy_at_298_K_J_mol_K": -138.7, "parting": ["N–O 1.17 Å, order 1.88"], "forming": ["Cu–O 4.16 Å, order 0.02"], "other_bonds_between_the_two": ["Cu–N 1.88 Å, order 0.34"], "charge_on_the_first_reactants_atoms_e": -0.11}]}, {"whole_spin": "triplet", "tries": 736, "path": "The lowest that one search found. A lower one may exist.", "another_search": "Those tries were in two searches, and the other's path is 4.3 powers of ten slower at 300 °C in ωB97M-V.", "stages": [{"saddle_between": "the reactants' complex and an intermediate with both the old and the new bonds, by descents in DFT", "imaginary_mode_cm-1": "129i", "enthalpy_over_the_free_reactants_at_298_K_kJ_mol": {"ωB97M-V": 176.9, "PW6B95-D3(BJ)": 164.5, "PBE0-D3(BJ)": 147.7, "r²SCAN-D4": 102.8, "CCSD(T)": 180.8, "range": "78.0 kJ/mol, 50% of their mean size", "signs": "agree"}, "of_which_zero_point_kJ_mol": -2.6, "entropy_at_298_K_J_mol_K": -123.0, "parting": ["N–O 1.23 Å, order 1.51"], "forming": ["Cu–O 2.70 Å, order 0.20"], "other_bonds_between_the_two": ["Cu–N 1.86 Å, order 0.85"], "charge_on_the_first_reactants_atoms_e": 0.21, "spin_on_them": 0.67, "structure_Å": "Cu 0.00 0.00 0.00; Cl 1.85 -0.37 0.92; N -1.63 0.32 -0.82; N -1.91 1.48 -0.65; O -1.29 2.37 -0.06"}, {"saddle_between": "an intermediate with both the old and the new bonds and the products' complex, by descents in DFT", "imaginary_mode_cm-1": "537i", "enthalpy_over_the_free_reactants_at_298_K_kJ_mol": {"ωB97M-V": 139.3, "PW6B95-D3(BJ)": 147.1, "PBE0-D3(BJ)": 139.9, "r²SCAN-D4": 100.8, "CCSD(T)": 133.4, "range": "46.3 kJ/mol, 35% of their mean size", "signs": "agree"}, "of_which_zero_point_kJ_mol": -10.0, "entropy_at_298_K_J_mol_K": -99.6, "parting": ["N–O 1.51 Å, order 0.76"], "forming": ["Cu–O 1.80 Å, order 0.86"], "charge_on_the_first_reactants_atoms_e": 0.33, "spin_on_them": 0.86, "structure_Å": "Cu 0.00 0.00 0.00; Cl 0.87 1.89 -0.29; N -2.51 -0.70 -0.16; N -1.98 -1.68 0.11; O -0.49 -1.71 0.30"}]}], "rates": {"whole_spin": "singlet", "°C": [100, 200, 300, 400], "log10_rate_constant_cm3_per_molecule_and_s": {"ωB97M-V": [-25.4, -22.6, -20.7, -19.3], "PW6B95-D3(BJ)": [-25.9, -23.0, -21.0, -19.6], "PBE0-D3(BJ)": [-25.9, -23.0, -21.0, -19.6], "r²SCAN-D4": [-18.1, -16.8, -15.9, -15.2], "range": [7.8, 6.2, 5.1, 4.4]}, "ωB97M-V_log10_chance_per_collision": [-16.0, -13.2, -11.4, -10.0], "ωB97M-V_limited_at_300_°C_by": "a saddle", "ωB97M-V_tunnelling_factor_at_the_highest_saddle": [1.4, 1.2, 1.1, 1.1]}, "doubts": ["N2O's saddles are easily missed. In 49 such reactions of carbonyls, half as many tries again raised three rates (6%) by two to six powers of ten, so a far faster path may exist.", "Some of these results are doubtful; see the notes after them."], "notes_on_the_results": {"doubts": ["CCSD(T) is unsure for CuOCl, whose T1 diagnostic is 0.081.", "The singlet saddle mixes spins (⟨S²⟩ is 0.52 in ωB97M-V, for 0), so one determinant describes it poorly, and nothing was projected out.", "CCSD(T) is unsure for the triplet saddle, whose T1 diagnostic is 0.051.", "The rate is the singlet path's, which the products in their lowest spins can reach only by a change of spin. That crossing wasn't calculated, and can make it far slower, unless they can first form in that spin at little cost."]}, "run_times": ["search over shapes, conformers and spins, with the learned potential OrbMol-v2, 4 runs (2 to 3 atoms): 8 to 19 s each on 4 vCPUs (AMD EPYC, Intel Xeon).", "ωB97X-D3(BJ) relaxations and vibrations, and single points in four functionals, in PySCF, 2 runs (2 to 3 atoms): 22 to 248 s each on 16 vCPUs (AMD EPYC, Intel Xeon).", "ωB97X-D3(BJ) relaxations and vibrations, and single points in four functionals, in PySCF, 2 runs (2 to 3 atoms): 9 to 39 s each on 4 vCPUs (AMD EPYC).", "search for a reaction's path, with the learned potential OrbMol-v2, 6 runs (5 atoms): 153 to 319 s each on 16 vCPUs (AMD EPYC).", "ωB97X-D3(BJ) saddle search and vibrations, and single points in four functionals, in PySCF, 4 runs (5 atoms): 951 to 2,081 s each on 8 vCPUs (AMD EPYC).", "ωB97X-D3(BJ) relaxation of a complex, its vibrations, and single points in four functionals, in PySCF (5 atoms): 185 s on 8 vCPUs (AMD EPYC).", "CCSD(T) in a triple-zeta basis, and MP2 in that and a quadruple-zeta one, in PySCF, 4 runs (3 to 5 atoms): 212 to 2,732 s each on 8 vCPUs (AMD EPYC, Intel Xeon).", "CCSD(T) in a triple-zeta basis, and MP2 in that and a quadruple-zeta one, in PySCF, 3 runs (2 to 3 atoms): 11 to 59 s each on 4 vCPUs (AMD EPYC)."]}